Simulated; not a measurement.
{"series": "Wet etching by HO₂⁻, as an oxidant, with 1 further water molecule: Si–SiH₃, with OH or SiH₃ on the centre", "what_changes": "the number of SiH₃ groups on the centre", "about": "These values are gathered from the members' own records, and the series may have further members that aren't given here. A pair of members is compared in the methods that have both. The methods disagree on it if two put it in opposite orders, each by more than any stated margin, and it's otherwise too close to tell if one is within that margin. Signs are counted likewise. A percentage is null where the mean size is within the margin. Agreement between methods doesn't show that they're right.", "quantities": [{"quantity": "the free-energy barrier at 25 °C, in kJ/mol, as the largest rise from the separate reactants, their complex or an intermediate", "methods_and_checks": ["Each cluster is a free molecule, whose name gives the bond that breaks after a dash, or as atoms 1 and 2 of its SMILES, and one step's rate isn't a film's etch rate. The functionals' values are def2-TZVPD single points by PySCF 2.15.1, in SMD water unless another continuum is named, on B3LYP-D4's structures, which a learned potential proposed, and with B3LYP-D4's vibrations. Any CCSD(T) is Psi4 1.11's DLPNO, with MP2's correction to the basis limit and ωB97M-V's solvation. The separate reactants are the cluster alone, and the etchant with its waters, each at 1 mol/L but for water, which is pure. Every method's barrier is along the path whose top is the lowest found by ωB97M-V, though it may start from a minimum beside that path, and every method's highest free energy is on that same path, which needn't be the lowest by the other methods. These calculations missed their check against measurements. ωB97M-V's barriers are 13 kJ/mol (17%) off on average for molecules in water, and order 49 of 53 clearly different pairs rightly, but its differences are about as far off as the measured ones are large. Against films' etch rates it's 27 kJ/mol (30%) off for Si, Ge and their compounds, and 44 (54%) too low for metals' oxides. It orders only 24 of 35 clear pairs of films rightly, and wrongly makes nitride faster than silica in dilute HF, and Ge slower than Si in H₂O₂.", "The continuum alone hydrates a small ion too weakly, so with few waters the separate reactants lie too high, by tens of kJ/mol where there are none, and the levels above them are too low. The barrier can still be much higher, with so little water to carry a proton or hydrate the group that leaves.", "In our oxidations by peroxides, ωB97M-V is on average 14 kJ/mol (about 12% of the barrier) above CCSD(T) at 100 highest saddles whose O–O is over 1.7 Å, by up to 49, but on average level with it at 292 shorter ones. So a barrier with a long O–O is probably too high, and its choice between two mechanisms with unlike O–O lengths is unreliable.", "The products' complex is the lowest oxidised form that was found, which may lie further steps beyond the last saddle."], "members": [{"member": "Si(OH)₃–SiH₃", "note": "Oxidation in several steps.", "ωB97M-V": 28.7, "PBE0-D3(BJ)": 24.6, "r²SCAN-D4": 23.4, "LC-ωPBE-D3(BJ)": 51.2, "CCSD(T)": 22.5, "ωB97M-V in C-PCM": 25.8}, {"member": "Si(SiH₃)(OH)₂–SiH₃", "note": "Oxidation in several steps. Its record lists a doubt.", "ωB97M-V": 22.6, "LC-ωPBE-D3(BJ)": 38.7, "CCSD(T)": 29.4, "ωB97M-V in C-PCM": 20.1}, {"member": "Si(SiH₃)₂(OH)–SiH₃", "note": "Oxidation in several steps. Its record lists a doubt.", "ωB97M-V": 23.8, "PBE0-D3(BJ)": 33.8, "r²SCAN-D4": 32.0, "LC-ωPBE-D3(BJ)": 29.6, "CCSD(T)": 31.0, "ωB97M-V in C-PCM": 21.5}]}, {"quantity": "the path's highest free energy above the separate reactants at 25 °C, in kJ/mol", "methods_and_checks": ["Each cluster is a free molecule, whose name gives the bond that breaks after a dash, or as atoms 1 and 2 of its SMILES, and one step's rate isn't a film's etch rate. The functionals' values are def2-TZVPD single points by PySCF 2.15.1, in SMD water unless another continuum is named, on B3LYP-D4's structures, which a learned potential proposed, and with B3LYP-D4's vibrations. Any CCSD(T) is Psi4 1.11's DLPNO, with MP2's correction to the basis limit and ωB97M-V's solvation. The separate reactants are the cluster alone, and the etchant with its waters, each at 1 mol/L but for water, which is pure. Every method's barrier is along the path whose top is the lowest found by ωB97M-V, though it may start from a minimum beside that path, and every method's highest free energy is on that same path, which needn't be the lowest by the other methods. These calculations missed their check against measurements. ωB97M-V's barriers are 13 kJ/mol (17%) off on average for molecules in water, and order 49 of 53 clearly different pairs rightly, but its differences are about as far off as the measured ones are large. Against films' etch rates it's 27 kJ/mol (30%) off for Si, Ge and their compounds, and 44 (54%) too low for metals' oxides. It orders only 24 of 35 clear pairs of films rightly, and wrongly makes nitride faster than silica in dilute HF, and Ge slower than Si in H₂O₂.", "The continuum alone hydrates a small ion too weakly, so with few waters the separate reactants lie too high, by tens of kJ/mol where there are none, and the levels above them are too low. The barrier can still be much higher, with so little water to carry a proton or hydrate the group that leaves.", "In our oxidations by peroxides, ωB97M-V is on average 14 kJ/mol (about 12% of the barrier) above CCSD(T) at 100 highest saddles whose O–O is over 1.7 Å, by up to 49, but on average level with it at 292 shorter ones. So a barrier with a long O–O is probably too high, and its choice between two mechanisms with unlike O–O lengths is unreliable.", "The products' complex is the lowest oxidised form that was found, which may lie further steps beyond the last saddle."], "members": [{"member": "Si(OH)₃–SiH₃", "ωB97M-V": 15.1, "PBE0-D3(BJ)": 8.6, "r²SCAN-D4": 1.9, "LC-ωPBE-D3(BJ)": 42.0, "CCSD(T)": 8.2, "ωB97M-V in C-PCM": -1.7}, {"member": "Si(SiH₃)(OH)₂–SiH₃", "ωB97M-V": 12.1, "LC-ωPBE-D3(BJ)": 32.0, "CCSD(T)": 15.8, "ωB97M-V in C-PCM": -1.6}, {"member": "Si(SiH₃)₂(OH)–SiH₃", "ωB97M-V": 12.6, "PBE0-D3(BJ)": 17.5, "r²SCAN-D4": 10.0, "LC-ωPBE-D3(BJ)": 21.8, "CCSD(T)": 16.8, "ωB97M-V in C-PCM": -3.7}]}]}